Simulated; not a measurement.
{"formula": "Sr3YIrO6", "space_group": "R-3c", "property": "phonon spectrum", "method": {"name": "harmonic phonons by finite displacements in r²SCAN", "program": "The DFT code for the forces and phonopy 4.13 for the interpolation, with our own scripts for the force constants and sums", "known_error": "In our tests of r²SCAN on insulators without moments, the highest optical frequency at Γ, without any longitudinal shift, was typically 1.3% from the measured one (91 crystals) and the entropy at 298 K 1.2% (62), with nine in ten within about 6 and 4%, but one soft polar mode was 30% too low."}, "notes": ["The force constants are from frozen waves at 4 distinct wavevectors, on a superlattice that is at least 13 Å across.", "The LO–TO splitting is from Born charges and ε∞ found by perturbation theory with r²SCAN.", "The optical frequencies at Γ are without the shift of the longitudinal modes.", "The sums over the modes are given whether or not the crystal survives to each temperature, and leave out anharmonicity and thermal expansion.", "An instability between the calculated wavevectors could be missed, as could a weak one to a uniform strain.", "The Debye temperature is that of a Debye spectrum with the same mean frequency, and can lie far from the usual one, which rests on the sound waves.", "The dispersion's lines are in the reciprocal axes of the conventional cell, and run from Γ up to the wave that doubles the primitive cell. A point with * is interpolated, which is least sure for the lowest branches, and can make a real mode imaginary. At ζ = 0 the longitudinal modes have their shift for that direction.", "Wavevectors q are in the reciprocal axes of the conventional cell.", "The values leave out spin–orbit coupling.", "The remaining notes are on the crystal's structure and ground state.", "In our tests on compounds of Rh, Ir, Pd, Pt or Au with oxygen or a halogen, the gap in r²SCAN was typically 30 to 50% narrower than HSE06's, which may itself be too wide.", "With spin–orbit coupling a gap in r²SCAN is usually too narrow, so it needn't be nearer the real one than the gap without."], "structure": {"cell": {"a": 9.774, "c": 11.408}, "sites": [["Sr", "18e", 0.369, 0, 0.25], ["Y", "6a", 0, 0, 0.25], ["Ir", "6b", 0, 0, 0], ["O", "36f", 0.0224, 0.1793, 0.3869]], "relaxed_in": "r²SCAN", "starting_structure": "a guess, made by putting other elements into another crystal's structure, and relaxing or resizing it with learned potentials"}, "values": {"has_imaginary_modes": false, "highest_frequency_cm-1": 601, "optical_frequencies_at_gamma_cm-1": [107, 107, 115, 116, 118, 118, 122, 124, 124, 124, 124, 130, 145, 145, 147, 156, 156, 164, 168, 168, 180, 199, 204, 204, 207, 207, 217, 226, 232, 245, 249, 249, 287, 291, 291, 313, 313, 335, 335, 365, 365, 370, 370, 376, 376, 393, 394, 406, 406, 463, 468, 481, 486, 486, 524, 524, 524, 544, 544, 561, 561, 567, 587], "highest_longitudinal_frequency_at_gamma_cm-1": 601, "frequencies_at_zone_boundary_cm-1": {"q = (1/2, 0, 1/2)": [65, 65, 75, 75, 114, 114, 118, 118, 128, 128, 131, 131, 134, 134, 135, 135, 141, 141, 145, 145, 171, 171, 178, 178, 188, 188, 198, 198, 204, 204, 242, 242, 257, 257, 262, 262, 294, 294, 319, 319, 336, 336, 366, 366, 370, 370, 384, 384, 393, 393, 413, 413, 483, 483, 490, 490, 505, 505, 529, 529, 553, 553, 577, 577, 582, 582], "q = (0, 1/2, 1)": [75, 88, 98, 98, 99, 106, 112, 115, 119, 126, 128, 131, 133, 136, 139, 140, 152, 155, 155, 157, 163, 171, 175, 177, 180, 182, 191, 194, 199, 211, 217, 234, 237, 260, 267, 269, 290, 292, 311, 331, 331, 341, 347, 367, 373, 378, 379, 395, 397, 397, 402, 437, 474, 483, 485, 495, 502, 522, 529, 538, 547, 563, 564, 567, 584, 591], "q = (0, 0, 3/2)": [108, 108, 108, 108, 112, 112, 119, 119, 119, 119, 123, 123, 134, 134, 134, 134, 152, 152, 152, 152, 161, 161, 168, 168, 183, 183, 189, 189, 189, 189, 241, 241, 251, 251, 251, 251, 293, 293, 330, 330, 330, 330, 364, 364, 364, 364, 395, 395, 395, 395, 404, 404, 484, 484, 517, 517, 517, 517, 522, 522, 564, 564, 564, 564, 579, 579]}, "dispersion_cm-1": {"(ζ, 0, 0)": {"ζ = 0": [0, 0, 0, 107, 107, 115, 116, 117, 118, 122, 124, 124, 124, 124, 130, 145, 147, 156, 156, 161, 164, 168, 181, 198, 199, 204, 207, 207, 211, 217, 226, 232, 245, 249, 249, 287, 291, 299, 313, 313, 335, 349, 365, 365, 370, 370, 376, 376, 393, 394, 406, 412, 463, 468, 481, 486, 504, 524, 524, 544, 544, 561, 561, 567, 587, 601], "ζ = 3/4*": [79, 81, 91, 92, 112, 114, 115, 116, 120, 122, 124, 127, 130, 138, 143, 144, 147, 150, 152, 157, 165, 170, 174, 179, 181, 186, 191, 195, 201, 210, 217, 230, 238, 247, 270, 275, 291, 302, 308, 327, 336, 337, 358, 363, 370, 378, 382, 386, 398, 399, 404, 429, 469, 487, 494, 495, 504, 530, 532, 532, 544, 555, 567, 568, 584, 589], "ζ = 3/2": [75, 88, 98, 98, 99, 106, 112, 115, 119, 126, 128, 131, 133, 136, 139, 140, 152, 155, 155, 157, 163, 171, 175, 177, 180, 182, 191, 194, 199, 211, 217, 234, 237, 260, 267, 269, 290, 292, 311, 331, 331, 341, 347, 367, 373, 378, 379, 395, 397, 397, 402, 437, 474, 483, 485, 495, 502, 522, 529, 538, 547, 563, 564, 567, 584, 591]}, "(ζ, ζ, 0)": {"ζ = 0": [0, 0, 0, 107, 107, 115, 116, 117, 118, 122, 124, 124, 124, 124, 130, 145, 147, 156, 156, 161, 164, 168, 181, 198, 199, 204, 207, 207, 211, 217, 226, 232, 245, 249, 249, 287, 291, 299, 313, 313, 335, 349, 365, 365, 370, 370, 376, 376, 393, 394, 406, 412, 463, 468, 481, 486, 504, 524, 524, 544, 544, 561, 561, 567, 587, 601], "ζ = 1/3*": [58, 68, 98, 101, 102, 108, 113, 115, 120, 123, 127, 130, 133, 136, 137, 138, 140, 150, 156, 162, 169, 173, 180, 182, 183, 189, 195, 196, 205, 210, 219, 235, 237, 256, 262, 273, 288, 304, 308, 327, 330, 341, 351, 366, 374, 375, 378, 386, 398, 400, 401, 426, 473, 482, 490, 498, 501, 515, 527, 535, 546, 563, 564, 567, 589, 592], "ζ = 1/2": [75, 88, 98, 98, 99, 106, 112, 115, 119, 126, 128, 131, 133, 136, 139, 140, 152, 155, 155, 157, 163, 171, 175, 177, 180, 182, 191, 194, 199, 211, 217, 234, 237, 260, 267, 269, 290, 292, 311, 331, 331, 341, 347, 367, 373, 378, 379, 395, 397, 397, 402, 437, 474, 483, 485, 495, 502, 522, 529, 538, 547, 563, 564, 567, 584, 591]}, "(0, 0, ζ)": {"ζ = 0": [0, 0, 0, 107, 107, 116, 117, 117, 117, 122, 124, 124, 124, 124, 140, 145, 145, 147, 156, 156, 164, 168, 168, 181, 199, 204, 204, 207, 207, 217, 226, 244, 249, 249, 262, 287, 291, 291, 313, 313, 335, 335, 365, 365, 370, 370, 376, 376, 393, 406, 406, 449, 468, 481, 486, 486, 524, 524, 524, 544, 544, 561, 561, 567, 571, 587], "ζ = 3/4*": [67, 67, 100, 102, 102, 108, 112, 112, 120, 120, 123, 133, 133, 134, 142, 144, 144, 145, 159, 159, 164, 164, 170, 172, 185, 185, 192, 194, 206, 206, 230, 243, 246, 246, 270, 283, 283, 302, 316, 316, 341, 341, 359, 359, 380, 380, 383, 383, 395, 395, 399, 437, 467, 486, 490, 490, 505, 525, 525, 546, 546, 552, 572, 572, 574, 585], "ζ = 3/2": [108, 108, 108, 108, 112, 112, 119, 119, 119, 119, 123, 123, 134, 134, 134, 134, 152, 152, 152, 152, 161, 161, 168, 168, 183, 183, 189, 189, 189, 189, 241, 241, 251, 251, 251, 251, 293, 293, 330, 330, 330, 330, 364, 364, 364, 364, 395, 395, 395, 395, 404, 404, 484, 484, 517, 517, 517, 517, 522, 522, 564, 564, 564, 564, 579, 579]}}, "density_of_states": {"bin_width_cm-1": 40, "percent_of_modes": [0, 2, 10, 17, 13, 5, 7, 5, 6, 11, 3, 2, 7, 6, 6]}, "mean_frequency_cm-1": 287, "mean_frequency_by_element_cm-1": {"Sr": 144, "Y": 212, "Ir": 183, "O": 389}, "debye_temperature_of_the_mean_frequency_K": 551, "widest_gap_cm-1": 14, "branch_groups": [{"branches": 52, "range_cm-1": [0, 449], "kinetic_energy_percent": {"O": 44, "Sr": 34, "Y": 11, "Ir": 11}}, {"branches": 14, "range_cm-1": [463, 601], "kinetic_energy_percent": {"O": 95}}], "zero_point_energy_meV_per_atom": 53.5, "vibrational_free_energy_meV_per_atom": {"50 K": 53, "100 K": 51, "200 K": 40, "298 K": 20, "600 K": -80, "1000 K": -270}, "vibrational_entropy_J_per_K_mol_atoms": {"50 K": 1.5, "100 K": 6.1, "200 K": 15.7, "298 K": 23.3, "600 K": 39.1, "1000 K": 51.4}, "isochoric_heat_capacity_J_per_K_mol_atoms": {"50 K": 3.8, "100 K": 10.0, "200 K": 17.4, "298 K": 20.8, "600 K": 23.7, "1000 K": 24.5}, "isochoric_specific_heat_at_298_K_J_per_g_K": 0.357, "mean_on_site_force_constant_N_per_m": {"Sr": 117, "Y": 289, "Ir": 544, "O": 159}, "rms_displacement_along_one_axis_at_298_K_Å": {"Sr": 0.075, "Y": 0.064, "Ir": 0.055, "O": 0.082}, "rms_displacement_along_one_axis_at_0_K_Å": {"Sr": 0.038, "Y": 0.034, "Ir": 0.026, "O": 0.057}, "rms_displacement_by_axis_at_298_K_Å": {"Sr": {"c": 0.076, "perpendicular to c": 0.075}, "Y": {"c": 0.058, "perpendicular to c": 0.066}, "Ir": {"c": 0.051, "perpendicular to c": 0.057}, "O": {"c": 0.075, "perpendicular to c": 0.086}}}, "ground_state": {"method": "r²SCAN", "program": "dft", "energy_above_hull_meV_per_atom": 0, "magnetic_order": "none"}, "notes_on_the_results": {"notes": ["The zone's boundary is listed only where a wave doubles the cell. The softest mode there has 40% of its kinetic energy on Sr, 29% on Ir, 16% on Y and 16% on O, and moves the atoms mostly perpendicular to c."]}, "run_times": {"this_property": ["r²SCAN single point (22 atoms, 4×4×4 k-mesh): 16 s on 4 vCPUs (AMD EPYC).", "r²SCAN single point, 56 runs: from 10 s (22 atoms, 4×4×4 k-mesh) to 44 s (44 atoms, 32 k-points) on 16 vCPUs, summing to 27 min.", "r²SCAN DFPT permittivity and Born charges with their ground state (22 atoms, 54 k-points, further k-points of its own for the field's response): 20 s on 16 vCPUs (AMD EPYC).", "phonopy, phonon spectrum and thermal properties from given force constants (22 atoms): 3 s on 4 vCPUs (AMD EPYC).", "phonopy, phonon density of states from given force constants (22 atoms): 2 s on 4 vCPUs (AMD EPYC).", "phonopy, phonon dispersion from given force constants (22 atoms): 2 s on 4 vCPUs (AMD EPYC).", "Together these used 7.3 vCPU-hours."]}}